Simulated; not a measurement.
{"material": "amorphous Si₁₀Ge₆S₈₄", "family": "chalcogenide glasses", "design": {"Ge": 6, "As": 0, "Sb": 0, "Si": 10, "Ga": 0, "chalcogens": {"S": 100}}, "nominal_atomic_percent": {"Si": 10, "Ge": 6, "S": 84.0}, "method": "One small cell of this glass, which a learned potential quenched from the melt. r²SCAN-D3 in the DFT code relaxed the atoms without spin, in a cell whose volume the potential had set, and HSE06 was run on the result. A gap lies between a cell's highest filled and lowest empty levels at Γ. The gap without tail states leaves about four orbitals per hundred atoms out of each band. The formation energy is from the elements' crystals, with no correction. The quench is many orders of magnitude faster than any real melt's, and the glass has no hydrogen or pores, so a deposited film may be denser or lighter. This composition may crystallise or unmix when it is really melted. In tests r²SCAN-D3 lowered the potential's resting cells by 20 to 75 meV/atom, so the potential's structures are approximate.", "check_against_measurements": "None of these values has been checked against measurements.", "atoms_in_the_cell": {"Ge": 5, "S": 68, "Si": 8}, "shows_crystalline_order": false, "formation_energy_ev_per_atom": -0.187, "r2scan_gap_ev": 0.195, "r2scan_gap_without_tail_states_ev": 2.449, "hse06_gap_ev": 0.364, "hse06_gap_without_tail_states_ev": 3.185, "relaxation": {"converged": true, "steps": 30, "energy_change_ev": -3.546, "largest_force_left_ev_per_angstrom": 0.061}, "structure_from_the_learned_potential": {"cubic_cell_side_angstrom": 13.303, "positions_angstrom": {"Ge": [[5.299, 4.943, 5.623], [3.775, 8.694, 0.456], [2.222, 5.593, 6.873], [13.089, 4.108, 7.668], [12.283, 2.649, 2.1]], "S": [[10.08, 13.142, 6.512], [9.959, 5.246, 6.912], [4.379, 5.308, 11.421], [10.914, 8.608, 11.798], [12.471, 12.352, 4.401], [13.189, 0.119, 8.816], [1.797, 6.256, 1.508], [0.068, 3.85, 3.615], [5.889, 7.987, 0.228], [10.084, 9.744, 5.239], [8.104, 12.775, 9.042], [6.144, 6.615, 6.833], [8.159, 12.522, 7.007], [3.239, 5.414, 4.901], [7.953, 3.11, 1.457], [0.971, 3.08, 11.44], [8.098, 10.195, 11.718], [6.688, 9.685, 4.572], [0.513, 11.582, 8.156], [12.642, 8.75, 9.043], [5.475, 4.009, 12.545], [2.259, 1.227, 5.499], [4.059, 12.627, 9.223], [12.045, 10.512, 8.106], [12.473, 7.919, 2.524], [12.921, 9.931, 2.212], [8.763, 3.628, 7.45], [4.17, 2.477, 13.028], [2.714, 8.168, 11.863], [10.287, 5.007, 4.9], [4.896, 2.365, 3.276], [5.178, 13.023, 5.728], [5.616, 10.272, 2.877], [9.053, 12.102, 3.278], [8.726, 8.8, 2.051], [5.185, 3.031, 6.786], [10.133, 10.504, 11.854], [11.443, 1.155, 11.302], [7.249, 11.227, 0.008], [3.235, 12.955, 4.976], [5.78, 8.021, 9.933], [4.737, 11.025, 10.412], [0.092, 4.864, 10.878], [2.818, 7.845, 2.31], [7.732, 1.873, 4.757], [11.528, 3.786, 0.361], [1.956, 3.687, 7.994], [1.201, 9.555, 12.092], [10.896, 8.044, 9.82], [12.889, 13.047, 10.834], [0.136, 1.131, 0.971], [0.067, 10.516, 4.138], [3.601, 10.916, 0.662], [0.052, 6.0, 6.519], [7.065, 1.246, 9.266], [8.467, 4.171, 9.429], [12.081, 2.406, 6.622], [2.942, 7.33, 8.104], [11.899, 4.432, 9.555], [8.247, 2.423, 10.451], [3.336, 0.676, 10.547], [13.264, 6.943, 0.928], [4.867, 4.71, 9.498], [10.718, 1.86, 3.457], [2.064, 11.33, 12.649], [5.477, 9.799, 8.905], [6.742, 5.169, 3.944], [4.845, 0.85, 12.006]], "Si": [[6.876, 9.531, 1.288], [4.906, 6.641, 8.548], [10.448, 11.804, 4.864], [11.629, 3.3, 4.762], [5.661, 1.723, 5.16], [8.619, 10.068, 3.756], [12.666, 2.301, 12.65], [6.935, 3.143, 3.196]]}}, "structure_relaxed_by_dft": {"cubic_cell_side_angstrom": 13.303, "positions_angstrom": {"Ge": [[5.238, 4.952, 5.7], [3.763, 8.734, 0.481], [2.136, 5.811, 6.921], [12.988, 4.444, 7.706], [12.282, 2.701, 2.126]], "S": [[10.623, 12.885, 6.335], [9.942, 5.393, 6.976], [3.838, 5.433, 11.449], [10.254, 8.728, 11.958], [12.602, 12.009, 3.921], [0.004, 12.949, 9.313], [1.868, 6.147, 1.495], [13.192, 4.182, 3.505], [5.871, 8.063, 0.111], [10.332, 9.406, 5.043], [9.086, 12.337, 9.074], [6.128, 6.583, 6.963], [8.689, 12.584, 7.075], [3.195, 5.531, 5.02], [7.259, 2.97, 1.248], [0.645, 2.69, 11.184], [7.782, 10.915, 11.897], [6.828, 9.413, 4.712], [0.346, 11.124, 8.477], [11.879, 8.334, 9.008], [4.921, 4.455, 12.877], [2.122, 0.875, 6.142], [5.351, 13.086, 9.202], [11.952, 10.089, 7.905], [12.159, 7.657, 1.937], [12.438, 9.661, 1.724], [8.499, 3.843, 7.282], [3.983, 2.578, 13.021], [2.761, 8.4, 11.796], [10.241, 5.17, 4.983], [4.437, 2.259, 3.47], [5.196, 12.942, 5.807], [5.696, 10.172, 3.125], [9.029, 11.907, 3.388], [8.65, 8.659, 1.974], [5.111, 3.023, 6.889], [9.824, 10.739, 12.077], [11.44, 0.358, 11.959], [7.02, 11.417, 0.438], [3.177, 12.597, 6.072], [5.77, 8.761, 9.469], [3.957, 11.49, 8.898], [0.106, 4.677, 11.011], [2.892, 7.736, 2.29], [7.448, 1.724, 4.589], [11.327, 3.456, 0.254], [1.84, 3.965, 8.125], [1.661, 10.151, 11.788], [10.072, 8.235, 9.966], [13.166, 12.687, 11.394], [0.407, 1.307, 1.151], [0.198, 10.227, 3.453], [3.417, 10.921, 0.948], [0.017, 6.254, 6.419], [8.369, 0.635, 10.133], [8.355, 3.734, 9.279], [12.128, 2.662, 6.659], [2.815, 7.554, 8.158], [11.894, 4.78, 9.655], [9.642, 2.272, 10.009], [4.374, 1.252, 10.123], [0.178, 6.853, 0.57], [5.112, 5.293, 9.761], [10.789, 1.926, 3.58], [3.107, 11.512, 12.288], [5.268, 10.179, 8.04], [6.515, 5.034, 3.905], [5.097, 1.16, 12.168]], "Si": [[6.793, 9.498, 1.368], [4.826, 7.033, 8.576], [10.649, 11.504, 4.713], [11.617, 3.492, 4.783], [5.452, 1.732, 5.231], [8.691, 9.84, 3.758], [12.613, 1.985, 12.729], [6.486, 3.008, 3.084]]}}, "run_times": ["a learned potential's quench at 0.5 K/ps in LAMMPS, 4 melts to a run, 4 runs (400 atoms): 6,752 to 7,131 s each on 4 vCPUs (AMD EPYC).", "a learned potential's quench of 6 small cells in LAMMPS (80 atoms): 344 s on 4 vCPUs (AMD EPYC).", "r²SCAN-D3 relaxation, 6 runs (78 to 81 atoms): 97 to 330 s each on 16 vCPUs (AMD EPYC, Intel Xeon).", "r²SCAN-D3 single point, 6 runs (78 to 81 atoms): 6 to 10 s each on 16 vCPUs (AMD EPYC, Intel Xeon).", "HSE06 single point, 6 runs (78 to 81 atoms): 15 to 44 s each on 16 vCPUs (AMD EPYC, Intel Xeon)."]}